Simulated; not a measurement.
{"formula": "Fr3LaCl6", "space_group": "P4_2/m", "property": "Bader charges", "method": {"name": "r²SCAN+rVV10, with Bader's analysis of the density", "program": "our DFT code", "known_error": "In our tests on over 100 crystals, our DFT code's and VASP's mean charges of an element differed by 0.01 e in the median, and by about 0.3 e at most, in perchlorates, where our DFT code's match a calculation with all the electrons."}, "notes": ["A Bader charge is not an oxidation state: in a salt it's usually smaller, and in an alloy it also counts how the atoms share the space.", "Our own script averages the atoms' charges, and gives any maximum of the density on a bond between two like atoms of a non-metal or metalloid to those atoms.", "The values leave out spin–orbit coupling.", "The remaining notes are on the crystal's structure and ground state.", "Nearly all the compounds of Fr from which the hull is built are copies of like elements' compounds, so a missing competing phase is likelier than usual.", "The gap of a halide in r²SCAN+rVV10 is typically 25 to 35% too narrow, by our tests."], "values": {"mean_charges_e": {"Fr": 0.88, "La": 2.09, "Cl": -0.79}, "mean_basin_volumes_Å3": {"Fr": 41.9, "La": 20.4, "Cl": 35.4}}, "structure": {"cell": {"a": 9.58, "c": 7.912}, "sites": [["Fr", "2a", 0, 0, 0], ["Fr", "4j", 0.4115, 0.235, 0], ["La", "2c", 0, 0.5, 0], ["Cl", "4j", 0.2782, 0.5773, 0], ["Cl", "8k", 0.0667, 0.3035, 0.248]], "relaxed_in": "r²SCAN+rVV10", "starting_structure": "a guess, made by putting other elements into another crystal's structure, with its cell estimated from like compounds, by learned potentials and a fit to DFT's volumes"}, "ground_state": {"method": "r²SCAN+rVV10", "program": "our DFT code", "energy_above_hull_meV_per_atom": 8, "magnetic_order": "none"}, "run_times": {"this_property": ["Our DFT code, r²SCAN+rVV10 single point with Bader charges (20 atoms, 54 k-points): 27 s on 16 vCPUs (Intel Xeon)."]}}